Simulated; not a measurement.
{"material": "P6₃/mmc Zn(0001) on Pnma Sr₃GeO(010)", "family": "metals on semiconductors and insulators", "design": {"substrate": "Sr3GeO", "film": "Zn", "fit": 1}, "method": "One abrupt interface between two stoichiometric slabs in vacuum, at 0 K, with the film strained to the substrate. Indices are on the axes of each space group's standard setting. Each crystal was relaxed beforehand in r²SCAN+rVV10 in VASP. The learned potential PET-MAD ranked its faces and endings, and with D3 chose the arrangement, and but for magnetic metals and some other magnets set the film's thinning and inner displacements and each slab's far face, which DFT holds as they are. r²SCAN+rVV10 in our DFT code (PAW, 480 eV, dipole correction) relaxed up to 6 Å on each side of the interface, and the same atoms of each slab alone, for up to three pairs of endings. The values are those of the pair with the highest work of separation less the cost of its two cuts, which is the potential's less what the bare slabs gain in DFT. Band edges are those of the unstrained bulk crystals in HSE06, plus any spin–orbit shift from r²SCAN in VASP, lined up by the atoms' potentials in each slab's middle, and followed to the interface along any field there.", "check_against_measurements": {"summary": "The barriers were compared with published measurements on 249 pairs, whatever face was measured and with a pair's two barriers related by its measured gap, and were 0.45 eV off for electrons and 0.53 for holes (root mean square), with the largest misses on wide gaps. Their differences between two substrates under one metal beat predicting none, though for electrons only narrowly without the gaps of over 5 eV, but those between two metals on one substrate didn't: they were 0.44 eV off against 0.38, though 70% of those measured at 0.2 eV or more had the right sign. The works were compared with those of 62 pairs, mostly from liquid drops on ceramics or glass and then raised by 28% (the median by which the solid metals' calculated surface energies exceed their liquids' measured surface tensions), and were 0.76 J/m² too high on average, most of all on nitrides, SiC and diamond, and their differences were worse than predicting none (1.04 against 0.54 J/m²). The dipole is unchecked. Where two metals' barriers were calculated to differ by 0.65 eV or more, the measured difference was typically a third of that, so a ranking of metals is the calculation's, and may not hold in real contacts. The 25 electron barriers that were calculated at 0.6 eV or less, with 1.5 eV or more for holes, were 0.5 eV too low on average. About a fifth of the library was added after this comparison: most of its magnets, ordered alloys and semimetals, every crystal of over 24 atoms, and those with Pr, Nd or a noble gas. Eleven electron barriers with those metals, seven of them Cr's, were then 0.77 eV off, or 0.43 without Cr on BN, which was 2.2 eV too low. Three more were stopped unfinished.", "properties": {"electron barrier": {"bar": "missed, with an error in a change of substrate of 0.63 eV, against a bar of 0.40 and 1.31 for predicting no change", "least_change_taken_as_resolved": "0.65 eV"}, "hole barrier": {"bar": "missed, with an error in a change of substrate of 0.80 eV, against a bar of 0.40 and 1.71 for predicting no change", "least_change_taken_as_resolved": "0.8 eV"}}, "failed": {"a barrier's change between two metals on one substrate": "an error of 0.44 eV, against a bar of 0.40 and 0.38 for predicting no change", "work of separation": "an error in a change of 1.04 J/m², against a bar of 0.45 and 0.54 for predicting no change"}}, "warnings": ["Nothing tests how far the two crystals would react in time, or whether this interface could be grown. Other faces, endings or oxygen contents can give very different values."], "caution": "Some of these results are doubtful; see the notes after them.", "substrate": {"formula": "Sr3GeO", "space_group": "Pnma", "lattice_lengths_A": [7.117, 10.069, 7.128], "face": "(010)", "cells_in_the_ending": 1, "outer_planes_before_relaxing": "Sr₂O, Sr₂Ge₂ at 2.5 Å (the cut goes through a plane of Sr₄O₂, and leaves it partly filled, with Sr₂O)", "on_the_relaxed_bare_face": "each element's outermost atom lies at a depth of 0.0 Å for Sr, 0.2 Å for O and 2.9 Å for Ge", "hse06_gap_eV": 0.66, "r2scan_rvv10_gap_without_spin_orbit_coupling_eV": 0.51, "spin_orbit_coupling_included": true, "bare_ionisation_energy_eV": 2.38, "bare_electron_affinity_eV": 1.72}, "film": {"formula": "Zn", "space_group": "P6_3/mmc", "lattice_lengths_A": [2.628, 2.628, 4.727], "face": "(0001)", "cells_in_the_ending": 1, "outer_planes_before_relaxing": "Zn, Zn at 2.4 Å", "note": "The lattice lengths are the unstrained crystal's, and the bare levels the strained film's.", "bare_work_function_eV": 4.23}, "fit": "17 cells of Zn(0001) on 2 of Sr₃GeO(010), with [5-4-10] along [100], in 101.5 Å² and 185 atoms; the film is strained by +2.9% and −3.0% in the plane and +0.3% along its normal", "values": {"electron_barrier_eV": 0.81, "hole_barrier_eV": -0.15, "work_of_separation_J_per_m2": 0.96, "shortest_distance_across_A": 1.98, "interface_dipole_eV": 1.7}, "standard_errors": {"electron_barrier_eV": 0.2, "hole_barrier_eV": 0.2, "interface_dipole_eV": 0.2}, "definitions": {"electron_barrier_eV": "The substrate's conduction edge less the Fermi level.", "hole_barrier_eV": "The Fermi level less the substrate's valence edge.", "work_of_separation_J_per_m2": "The energy to part the interface into two relaxed slabs, with the film still strained.", "shortest_distance_across_A": "The shortest distance between an atom of the substrate and one of the film.", "interface_dipole_eV": "How far joining raises the film's levels against the substrate's, from where a common vacuum level puts them.", "standard_errors": "Rough allowances for tied endings, a field in a slab, charge in r²SCAN's bands or a semimetal's gap on the k-mesh. They aren't statistical, and leave out the method's own error."}, "search": ["the learned potential PET-MAD, with D3's dispersion, relaxed 32 placings, and has a work of separation of 1.10 J/m² for this one", "Sr₃GeO ends, before relaxing and in one cell of its face, in Sr₂O, Sr₂Ge₂ at 2.5 Å (the cut goes through a plane of Sr₄O₂, and leaves it partly filled, with Sr₂O)", "Zn ends, before relaxing and in one cell of its face, in Zn, Zn at 2.4 Å"], "other_endings": [], "bonding": "shortest distance across 1.98 Å (Zn–O, the film's atom first); contacts within 1.17 times their covalent radii and 0.7 Å of both atoms' shortest: Zn–O 2.0 per nm² at 1.98–1.99 Å, Zn–Sr 13.8 per nm² at 3.07–3.70 Å", "structure": {"cell_A": [[7.117, 0.0, 0.0], [0.0, 14.256, 0.0], [0.0, 0.0, 50.4]], "symbols": "O Sr Sr Sr Sr Ge Ge Sr Sr O O Sr Sr Sr Sr Ge Ge Sr Sr O O Sr Sr Sr Sr Ge Ge Sr Sr O O Sr Sr Sr Sr Ge Ge Sr Sr O O Sr Sr Sr Sr Ge Ge Sr Sr O O Sr Sr Sr Sr Ge Ge Sr Sr O O Sr Sr Sr Sr Ge Ge Sr Sr O O Sr Sr Sr Sr Ge Ge Sr Sr O O Sr Sr Sr Sr Ge Ge Sr Sr O O Sr Sr Sr Sr Ge Ge Sr Sr O Zn Zn Zn Zn Zn Zn Zn Zn Zn Zn Zn Zn Zn Zn Zn Zn Zn Zn Zn Zn Zn Zn Zn Zn Zn Zn Zn Zn Zn Zn Zn Zn Zn Zn Zn Zn Zn Zn Zn Zn Zn Zn Zn Zn Zn Zn Zn Zn Zn Zn Zn Zn Zn Zn Zn Zn Zn Zn Zn Zn Zn Zn Zn Zn Zn Zn Zn Zn Zn Zn Zn Zn Zn Zn Zn Zn Zn Zn Zn Zn Zn Zn Zn Zn Zn", "substrate_atoms": 100, "positions_from_the_learned_potential_A": [[3.64, 3.91, 6.7], [2.04, 5.38, 6.94], [5.51, 5.0, 6.9], [7.02, 0.61, 9.0], [3.47, 2.79, 8.73], [3.86, 6.9, 9.01], [0.24, 3.67, 9.05], [5.54, 5.11, 11.15], [2.01, 5.51, 11.13], [0.03, 0.05, 11.47], [3.58, 3.51, 11.54], [1.61, 2.0, 11.83], [5.13, 1.58, 11.83], [0.04, 6.72, 14.02], [3.6, 3.97, 14.02], [3.44, 0.03, 14.02], [7.0, 3.54, 14.02], [5.17, 1.61, 16.25], [1.61, 1.95, 16.25], [3.56, 3.56, 16.54], [0.0, 0.0, 16.54], [1.95, 5.52, 16.84], [5.51, 5.17, 16.84], [7.07, 0.41, 19.06], [3.51, 3.16, 19.06], [3.68, 7.1, 19.06], [0.12, 3.59, 19.06], [5.51, 5.17, 21.28], [1.95, 5.52, 21.28], [0.0, 0.0, 21.58], [3.56, 3.56, 21.58], [1.61, 1.95, 21.87], [5.17, 1.61, 21.87], [0.04, 6.72, 24.09], [3.6, 3.97, 24.09], [3.44, 0.03, 24.09], [7.0, 3.54, 24.09], [5.2, 1.65, 26.42], [1.68, 1.9, 26.45], [3.59, 3.58, 26.55], [7.09, 14.24, 26.69], [1.97, 5.46, 26.93], [5.49, 5.16, 26.93], [7.02, 0.32, 29.33], [3.49, 3.15, 29.56], [3.73, 7.21, 28.83], [0.22, 3.5, 28.87], [6.55, 3.97, 31.71], [3.35, 6.3, 31.66], [4.21, 4.11, 31.63], [3.64, 11.04, 6.7], [2.04, 12.51, 6.94], [5.51, 12.13, 6.9], [7.02, 7.74, 9.0], [3.47, 9.92, 8.73], [3.86, 14.03, 9.01], [0.24, 10.8, 9.05], [5.54, 12.24, 11.15], [2.01, 12.64, 11.13], [0.03, 7.18, 11.47], [3.58, 10.64, 11.54], [1.61, 9.12, 11.83], [5.13, 8.71, 11.83], [0.04, 13.85, 14.02], [3.6, 11.1, 14.02], [3.44, 7.16, 14.02], [7.0, 10.67, 14.02], [5.17, 8.74, 16.25], [1.61, 9.08, 16.25], [3.56, 10.69, 16.54], [0.0, 7.13, 16.54], [1.95, 12.65, 16.84], [5.51, 12.3, 16.84], [7.07, 7.53, 19.06], [3.51, 10.29, 19.06], [3.68, 14.23, 19.06], [0.12, 10.72, 19.06], [5.51, 12.3, 21.28], [1.95, 12.65, 21.28], [0.0, 7.13, 21.58], [3.56, 10.69, 21.58], [1.61, 9.08, 21.87], [5.17, 8.74, 21.87], [0.04, 13.85, 24.09], [3.6, 11.1, 24.09], [3.44, 7.16, 24.09], [7.0, 10.67, 24.09], [5.2, 8.8, 26.43], [1.65, 9.04, 26.35], [3.53, 10.7, 26.56], [0.02, 7.1, 26.65], [1.86, 12.58, 26.91], [5.39, 12.33, 26.98], [7.09, 7.42, 29.19], [3.24, 10.25, 29.39], [3.59, 0.08, 28.84], [0.09, 10.62, 28.87], [6.08, 10.5, 31.7], [3.18, 13.22, 31.64], [3.76, 10.94, 31.59], [6.22, 1.96, 43.7], [0.08, 3.09, 41.32], [6.25, 1.96, 39.03], [0.07, 3.07, 36.79], [6.14, 1.99, 34.4], [1.2, 0.28, 43.7], [2.17, 1.41, 41.32], [1.23, 0.29, 39.03], [2.16, 1.41, 36.68], [1.15, 0.29, 34.22], [3.71, 1.12, 43.7], [4.69, 2.25, 41.32], [3.74, 1.13, 39.03], [4.66, 2.27, 36.72], [3.69, 1.14, 34.39], [0.78, 12.02, 43.7], [1.76, 13.15, 41.32], [0.81, 12.03, 39.03], [1.72, 13.16, 36.74], [0.82, 12.01, 34.27], [3.29, 12.86, 43.7], [4.27, 13.99, 41.32], [3.32, 12.87, 39.03], [4.28, 14.01, 36.75], [3.27, 12.77, 34.67], [5.81, 13.7, 43.7], [6.78, 0.57, 41.32], [5.83, 13.7, 39.03], [6.77, 0.57, 36.62], [5.8, 13.67, 34.19], [0.36, 9.5, 43.7], [1.34, 10.64, 41.32], [0.39, 9.51, 39.03], [1.37, 10.64, 36.66], [0.44, 9.51, 34.42], [2.88, 10.34, 43.7], [3.85, 11.48, 41.32], [2.9, 10.35, 39.03], [3.84, 11.46, 36.84], [3.08, 10.33, 33.34], [5.39, 11.18, 43.7], [6.36, 12.31, 41.32], [5.41, 11.19, 39.03], [6.37, 12.33, 36.76], [5.34, 11.17, 34.66], [7.06, 6.99, 43.7], [0.92, 8.12, 41.32], [7.09, 7.0, 39.03], [0.93, 8.12, 36.62], [7.05, 6.99, 33.97], [2.46, 7.83, 43.7], [3.43, 8.96, 41.32], [2.48, 7.83, 39.03], [3.44, 8.98, 36.71], [2.48, 7.94, 34.4], [4.97, 8.66, 43.7], [5.94, 9.8, 41.32], [4.99, 8.67, 39.03], [5.96, 9.78, 36.79], [5.01, 8.63, 34.37], [6.64, 4.47, 43.7], [0.5, 5.61, 41.32], [6.67, 4.48, 39.03], [0.5, 5.63, 36.79], [6.55, 4.51, 34.7], [2.04, 5.31, 43.7], [3.01, 6.44, 41.32], [2.06, 5.32, 39.03], [2.99, 6.46, 36.76], [1.96, 5.34, 34.45], [4.55, 6.15, 43.7], [5.52, 7.28, 41.32], [4.57, 6.16, 39.03], [5.56, 7.28, 36.7], [4.53, 6.07, 34.59], [1.62, 2.79, 43.7], [2.59, 3.93, 41.32], [1.64, 2.8, 39.03], [2.6, 3.92, 36.69], [1.58, 2.8, 34.39], [4.13, 3.63, 43.7], [5.11, 4.77, 41.32], [4.16, 3.64, 39.03], [5.06, 4.76, 36.83], [3.93, 3.6, 33.51]], "relaxed_positions_A": [[3.64, 3.91, 6.7], [2.04, 5.38, 6.94], [5.51, 5.0, 6.9], [7.02, 0.61, 9.0], [3.47, 2.79, 8.73], [3.86, 6.9, 9.01], [0.24, 3.67, 9.05], [5.54, 5.11, 11.15], [2.01, 5.51, 11.13], [0.03, 0.05, 11.47], [3.58, 3.51, 11.54], [1.61, 2.0, 11.83], [5.13, 1.58, 11.83], [0.04, 6.72, 14.02], [3.6, 3.97, 14.02], [3.44, 0.03, 14.02], [7.0, 3.54, 14.02], [5.17, 1.61, 16.25], [1.61, 1.95, 16.25], [3.56, 3.56, 16.54], [0.0, 0.0, 16.54], [1.95, 5.52, 16.84], [5.51, 5.17, 16.84], [7.07, 0.41, 19.06], [3.51, 3.16, 19.06], [3.68, 7.1, 19.06], [0.12, 3.59, 19.06], [5.51, 5.17, 21.28], [1.95, 5.52, 21.28], [0.0, 0.0, 21.58], [3.56, 3.56, 21.58], [1.61, 1.95, 21.87], [5.17, 1.61, 21.87], [0.04, 6.72, 24.09], [3.6, 3.97, 24.09], [3.44, 0.03, 24.09], [7.0, 3.54, 24.09], [5.28, 1.75, 26.41], [1.76, 1.81, 26.42], [3.56, 3.58, 26.56], [7.08, 14.22, 26.66], [1.83, 5.34, 26.85], [5.36, 5.26, 26.87], [7.03, 0.23, 29.2], [3.5, 3.22, 29.52], [3.58, 7.2, 28.73], [0.08, 3.44, 28.74], [6.61, 3.85, 31.67], [3.54, 6.38, 31.65], [4.27, 4.13, 31.61], [3.64, 11.04, 6.7], [2.04, 12.51, 6.94], [5.51, 12.13, 6.9], [7.02, 7.74, 9.0], [3.47, 9.92, 8.73], [3.86, 14.03, 9.01], [0.24, 10.8, 9.05], [5.54, 12.24, 11.15], [2.01, 12.64, 11.13], [0.03, 7.18, 11.47], [3.58, 10.64, 11.54], [1.61, 9.12, 11.83], [5.13, 8.71, 11.83], [0.04, 13.85, 14.02], [3.6, 11.1, 14.02], [3.44, 7.16, 14.02], [7.0, 10.67, 14.02], [5.17, 8.74, 16.25], [1.61, 9.08, 16.25], [3.56, 10.69, 16.54], [0.0, 7.13, 16.54], [1.95, 12.65, 16.84], [5.51, 12.3, 16.84], [7.07, 7.53, 19.06], [3.51, 10.29, 19.06], [3.68, 14.23, 19.06], [0.12, 10.72, 19.06], [5.51, 12.3, 21.28], [1.95, 12.65, 21.28], [0.0, 7.13, 21.58], [3.56, 10.69, 21.58], [1.61, 9.08, 21.87], [5.17, 8.74, 21.87], [0.04, 13.85, 24.09], [3.6, 11.1, 24.09], [3.44, 7.16, 24.09], [7.0, 10.67, 24.09], [5.26, 8.88, 26.44], [1.73, 8.95, 26.34], [3.51, 10.7, 26.56], [-0.01, 7.1, 26.65], [1.77, 12.49, 26.82], [5.3, 12.41, 26.88], [7.15, 7.39, 29.17], [3.24, 10.32, 29.36], [3.55, 0.06, 28.8], [0.0, 10.62, 28.79], [6.08, 10.57, 31.69], [3.14, 13.25, 31.65], [3.74, 10.98, 31.59], [6.21, 1.97, 43.75], [0.07, 3.1, 41.37], [6.23, 1.98, 39.07], [0.08, 3.09, 36.81], [6.17, 2.01, 34.43], [1.19, 0.29, 43.75], [2.16, 1.43, 41.37], [1.21, 0.3, 39.07], [2.18, 1.43, 36.74], [1.19, 0.31, 34.34], [3.7, 1.13, 43.75], [4.67, 2.27, 41.37], [3.72, 1.14, 39.07], [4.68, 2.28, 36.78], [3.72, 1.18, 34.39], [0.77, 12.03, 43.75], [1.74, 13.17, 41.37], [0.79, 12.04, 39.07], [1.74, 13.16, 36.79], [0.85, 12.02, 34.28], [3.28, 12.87, 43.75], [4.25, 14.01, 41.37], [3.3, 12.88, 39.07], [4.28, 14.02, 36.81], [3.3, 12.82, 34.69], [5.79, 13.71, 43.75], [6.76, 0.59, 41.37], [5.81, 13.72, 39.07], [6.78, 0.58, 36.72], [5.81, 13.7, 34.27], [0.35, 9.52, 43.75], [1.32, 10.65, 41.37], [0.37, 9.53, 39.07], [1.36, 10.64, 36.77], [0.48, 9.53, 34.4], [2.86, 10.36, 43.75], [3.83, 11.49, 41.37], [2.88, 10.37, 39.07], [3.84, 11.46, 36.85], [3.1, 10.38, 33.37], [5.37, 11.2, 43.75], [6.35, 12.33, 41.37], [5.4, 11.2, 39.07], [6.38, 12.33, 36.8], [5.36, 11.19, 34.66], [7.05, 7.0, 43.75], [0.9, 8.14, 41.37], [7.07, 7.01, 39.07], [0.93, 8.13, 36.65], [7.08, 7.01, 33.88], [2.44, 7.84, 43.75], [3.42, 8.97, 41.37], [2.47, 7.85, 39.07], [3.44, 8.97, 36.79], [2.51, 7.95, 34.39], [4.95, 8.68, 43.75], [5.93, 9.81, 41.37], [4.98, 8.69, 39.07], [5.95, 9.79, 36.8], [5.03, 8.66, 34.34], [6.63, 4.49, 43.75], [0.49, 5.62, 41.37], [6.65, 4.5, 39.07], [0.52, 5.64, 36.8], [6.55, 4.53, 34.67], [2.02, 5.33, 43.75], [3.0, 6.46, 41.37], [2.05, 5.33, 39.07], [3.0, 6.46, 36.78], [1.98, 5.36, 34.41], [4.53, 6.16, 43.75], [5.51, 7.3, 41.37], [4.56, 6.17, 39.07], [5.55, 7.3, 36.76], [4.54, 6.1, 34.63], [1.6, 2.81, 43.75], [2.58, 3.94, 41.37], [1.63, 2.82, 39.07], [2.6, 3.93, 36.76], [1.61, 2.83, 34.37], [4.12, 3.65, 43.75], [5.09, 4.78, 41.37], [4.14, 3.66, 39.07], [5.08, 4.77, 36.85], [3.95, 3.66, 33.51]], "largest_force_eV_per_A": 0.026}, "notes_on_the_results": {"known_limit": "Against measurements of liquid metals on crystals with a gap, this method's works of separation did worse than predicting no change. They are those of ideal, clean faces, and can be many times the measured ones, above all on diamond, SiC and nitrides. ", "warnings": ["Alone, the slab of Sr₃GeO has states deep in its gap, as a face that isn't fully reconstructed does. Its bare levels, the dipole and the work may therefore be far from a real surface's, and so may the line-up where the crystals hardly bond.", "The Fermi level has reached r²SCAN's own valence band, whose carriers hold it back, so the barriers are less sure. The edges are read just behind the relaxed atoms.", "A negative barrier's size isn't reliable, since the edges were corrected after the charge had settled, and the k-mesh misses the band's extremum. It means that there is little or no barrier, and that the other is about the gap.", "The joined cell has rearranged, moving an atom of Sr in Sr₃GeO by 1.9 Å, and another search could end elsewhere.", "Alone, the slab of Sr₃GeO has rearranged, moving an atom of Sr by 1.8 Å, much as in the joined cell. Its bare levels are that slab's, and the work is measured against it."]}, "run_times": ["structure search with the learned potential PET-MAD and D3 (185 atoms): 329 s on 16 vCPUs (AMD EPYC).", "r²SCAN+rVV10 potentials and edges of a bulk crystal in our DFT code (20 atoms): 9 s on 16 vCPUs (AMD EPYC).", "HSE06 band edges of a bulk crystal in our DFT code (20 atoms): 9 s on 60 vCPUs (AMD EPYC).", "r²SCAN+rVV10 relaxation of a slab in our DFT code, 2 runs (85 to 185 atoms): 35 to 1,148 s each on 16 vCPUs (AMD EPYC).", "r²SCAN+rVV10 single point of a slab in our DFT code (185 atoms): 650 s on 60 vCPUs (Intel Xeon).", "r²SCAN+rVV10 relaxation of a slab in our DFT code (100 atoms): 822 s on 16 vCPUs (AMD EPYC).", "r²SCAN+rVV10 single point of a slab in our DFT code (100 atoms): 827 s on 16 vCPUs (Intel Xeon).", "r²SCAN+rVV10 single point of a slab in our DFT code (85 atoms): 75 s on 16 vCPUs (AMD EPYC)."]}